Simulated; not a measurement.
{"property": "cleavage", "host": "SiC", "host_structure": "zinc-blende", "plane": "(1 1 0)", "series": ["The cleavage of zinc-blende SiC", "The cleavage of zinc-blende crystals on (1 1 0)"], "definition": "The work of separation is the energy to part the crystal at a cut, per unit area, and so is the sum of the two new faces' energies. The rigid one moves the two sides apart with no atom relaxed, and the traction is its slope with the opening. The cut is the one with the lowest relaxed work that was found in the plane's own cell, and the lowest work also counts any wider cell that was searched. Griffith's toughness is the stress intensity at which a sharp mode-I crack on this plane releases the lowest work, by anisotropic elasticity in plane strain. It is given as a range over the directions of the crack's front. It leaves out lattice trapping and plastic flow, so a ductile metal's real toughness is far higher. The z axis is the plane's normal, so a slab's upper face is (1 1 0).", "method": "r²SCAN in VASP 6.6.1 (a patched build), on 24 atoms that are 18.5 Å thick, in a cell of 3.08 × 4.35 Å, with about 12.5 Å of vacuum once they're apart. The learned potential PET-MAD ranked 2 cuts of the plane's own cell, and searched the lowest for other forms, in 34 relaxations from shakes and bursts of heat. It searched 3 doubled cells and the 2×2 one likewise, for reconstructions and stepped cuts, in 1565 more. r²SCAN then relaxed the starts that are listed, and every value and structure here is DFT's. No atom was added or removed, and a reconstruction of a longer period would be missed. Proposed forms in which a layer peels off were left out, since in a metastable crystal they begin another phase. So were clean faces on which the search's heat or hard shakes had put an atom on another element's site, or sunk one metal below another, which takes diffusion. The slab's middle, with 8 of its atoms, was held as in the crystal. The rest was relaxed on 36 k-points, and the energy is on 98 k-points, with Gaussian smearing of 0.1 eV and, where its faces differ, a dipole correction. A relaxation had that only if the slab has a gap and its two vacuum levels differ by over 1 eV. The closed cell has the same points in the plane, and its cut was opened by lengthening its third vector, with fewer points along that as it opens. All values are from plane waves to 600 eV and the PAW datasets Si and C_GW_new. Stresses were corrected for the basis's Pulay stress. Moments, parallel on each face, were tried on the atoms that lose bonds, in the rigid cut and in any low slab with a gap under 0.6 eV. A magnetic state is given if it's over 4 meV lower, so where moments are just setting in, a traction can be too high by a few per cent of the peak. PBEsol and r²SCAN+rVV10 repeated the key energies, and the traction at r²SCAN's peak, as single points on its structures, strained to their own lattices, but for r²SCAN+rVV10, which is on r²SCAN's. HSE06 repeated the relaxed work on the unstrained structures and 16 k-points, with r²SCAN's change to the finer mesh added. The other functionals had the starting moments of r²SCAN's magnetic states, and tried no others. Bader's charges are from critic2. Neighbours are listed out to 2.30 Å, or to 1.22 times the nearest one's distance if that is more, and gaps are those on the k-mesh. There is no spin–orbit coupling, zero-point motion or temperature.", "known_errors": "On the cases calculated so far, the main method missed its check against published measurements, most of them taken from abstracts or at second hand: Griffith's toughness was off by 31% (0.18 MPa√m) at the median of 37 measured planes of brittle crystals, and too low in 25, and the order was right in 92% of the pairs whose measurements differ by over 30%. The plane of lowest toughness was one that is seen to cleave most readily in 36 of 47 crystals. In a sample of planes, a finer k-mesh or a thicker slab moved the work by under 1%, but by 3% where a face reconstructs deeply. Single points in a second code, our DFT code, on the same structures gave most works within 2%, and all within about 4%. With dispersion a slab still attracts its images: twice the vacuum raised such functionals' works by up to 0.013 J/m², which is 3% of a layered crystal's. A harder search of the wider cells was then added wherever a wider form competes, except in metallic elements, but such a plane may have a still lower one. The traction is that of the cut of the lowest rigid work, and on the learned potential another cut's peak is over 10% lower in 4% of planes.", "rigid_work_of_separation_J_per_m2": {"r2SCAN": 8.13, "PBEsol": 7.81, "r2SCAN+rVV10": 8.57}, "relaxed_work_of_separation_J_per_m2": {"r2SCAN": 6.4, "PBEsol": 6.28, "r2SCAN+rVV10": 6.87, "HSE06": 6.44}, "agreement_on_the_lowest_work": "The methods span 0.59 J/m², or 9% of their mean size.", "peak_traction_GPa": {"r2SCAN": 57.9, "PBEsol": 55.8, "r2SCAN+rVV10": 58.6}, "agreement_on_the_traction": "The methods span 2.8 GPa, or 5% of their mean size.", "opening_at_the_peak_r2SCAN_ang": 0.6, "Griffith_toughness_r2SCAN_MPa_sqrt_m": [1.69, 1.84], "stiffness_along_the_normal_r2SCAN_GPa": 537, "cut": {"bonds_broken_in_the_cell": "2 Si–C of 1.89 Å", "outermost_atoms": "1 Si + 1 C on both faces", "gap_between_its_atomic_planes_ang": 1.54, "bonds_broken_per_nm2": 14.9, "rigid_work_per_broken_bond_r2SCAN_eV": 3.4}, "perfect_crystal_r2SCAN": {"space_group": "F-43m (216)", "conventional_cell_to_which_the_indices_refer": {"a_ang": 4.355}, "gap_eV": 1.72, "atoms": [{"element": "Si", "neighbours_ang": "4 C at 1.886", "bader_charge_e": 2.75}, {"element": "C", "neighbours_ang": "4 Si at 1.886", "bader_charge_e": -2.75}]}, "rigid_opening_r2SCAN": {"columns": ["opening_ang", "energy_J_per_m2", "traction_GPa", "gap_eV"], "rows": ["0 | 0.0 | 0.0 | 1.72", "0.15 | 0.258 | 31.5 | 1.66", "0.3 | 0.873 | 48.6 | 1.59", "0.45 | 1.668 | 56.2 | 1.53", "0.6 | 2.529 | 57.9 | 1.47", "0.8 | 3.66 | 54.5 | 1.36", "1.05 | 4.919 | 45.7 | 1.18", "1.4 | 6.254 | 30.7 | 1.11", "1.9 | 7.333 | 13.9 | 0.7", "2.6 | 7.889 | 4.01 | 0.49", "3.6 | 8.081 | 0.79 | 0.33", "apart | 8.13 | – | 0.31"]}, "starts_on_the_coarser_mesh_r2SCAN": [{"start": "the rigid cut", "work_J_per_m2": 6.4, "ended": "as the one given"}, {"start": "a shake of the best", "work_J_per_m2": 6.4}], "relaxed_slab_r2SCAN": {"slab_gap_eV": 0.68, "ionisation_energy_of_the_highest_filled_level_which_may_be_a_surface_state_eV": 5.66, "outermost_atoms_of_either_face": [{"element": "C", "depth_ang": 0.0, "moved_outwards_ang": -0.01, "moved_sideways_ang": 0.04, "neighbours_ang": "2 Si at 1.771, 1 Si at 1.849", "bader_charge_e": -2.63}, {"element": "Si", "depth_ang": 0.23, "moved_outwards_ang": -0.24, "moved_sideways_ang": 0.21, "neighbours_ang": "2 C at 1.771, 1 C at 1.843", "bader_charge_e": 2.63}, {"element": "Si", "depth_ang": 1.47, "moved_outwards_ang": 0.06, "moved_sideways_ang": 0.0, "neighbours_ang": "1 C at 1.849, 2 C at 1.872, 1 C at 1.922", "bader_charge_e": 2.76}, {"element": "C", "depth_ang": 1.51, "moved_outwards_ang": 0.02, "moved_sideways_ang": 0.03, "neighbours_ang": "1 Si at 1.843, 2 Si at 1.872, 1 Si at 1.930", "bader_charge_e": -2.74}], "structure": {"cell_ang": [[3.079, 0.0, 0.0], [0.0, 4.355, 0.0], [0.0, 0.0, 29.4]], "atoms_ang": ["Si 3.079 4.563 6.492", "C 1.540 1.052 6.261", "Si 4.619 6.528 7.732", "C 3.079 3.237 7.772", "Si 6.159 8.717 9.341", "C 4.619 5.452 9.324", "Si 7.698 10.883 10.864", "C 6.159 7.617 10.868", "Si 9.238 13.065 12.409", "C 7.698 9.799 12.409", "Si 10.778 15.242 13.948", "C 9.238 11.976 13.948", "Si 12.318 17.420 15.488", "C 10.778 14.153 15.488", "Si 13.857 19.597 17.028", "C 12.318 16.331 17.028", "Si 15.397 21.770 18.572", "C 13.857 18.504 18.568", "Si 16.937 23.959 20.096", "C 15.397 20.694 20.112", "Si 18.476 26.125 21.705", "C 16.937 22.834 21.665", "Si 20.016 28.515 22.945", "C 18.476 25.004 23.175"]}}, "run_times": ["r²SCAN relaxation of the crystal, in VASP (2 atoms): 84 s on 16 vCPUs (Intel Xeon).", "a search of cuts and their faces on the learned potential PET-MAD (24 atoms): 124 s on 16 vCPUs (Intel Xeon).", "r²SCAN relaxation of a slab, in VASP (24 atoms): 429 s on 16 vCPUs (AMD EPYC).", "r²SCAN relaxation of a slab, from a shake, in VASP (24 atoms): 642 s on 16 vCPUs (AMD EPYC).", "r²SCAN single point of the closed cell, in VASP, 2 runs (24 atoms): 32 to 198 s each on 16 vCPUs (Intel Xeon).", "r²SCAN single point of a slab, in VASP, 3 runs (24 atoms): 70 to 980 s each on 16 vCPUs (AMD EPYC, Intel Xeon).", "r²SCAN single point of a partly opened cut, in VASP, 10 runs (24 atoms): 160 to 595 s each on 16 vCPUs (AMD EPYC, Intel Xeon).", "PBEsol relaxation of the crystal, in VASP (2 atoms): 13 s on 16 vCPUs (AMD EPYC).", "PBEsol single point of the closed cell, in VASP (24 atoms): 82 s on 16 vCPUs (Intel Xeon).", "PBEsol single point of a slab, in VASP, 2 runs (24 atoms): 119 to 161 s each on 16 vCPUs (AMD EPYC, Intel Xeon).", "PBEsol single point of a partly opened cut, in VASP (24 atoms): 199 s on 16 vCPUs (AMD EPYC).", "r²SCAN+rVV10 single point of the closed cell, in VASP (24 atoms): 372 s on 16 vCPUs (AMD EPYC).", "r²SCAN+rVV10 single point of a slab, in VASP, 2 runs (24 atoms): 263 to 426 s each on 16 vCPUs (AMD EPYC).", "r²SCAN+rVV10 single point of a partly opened cut, in VASP (24 atoms): 312 s on 16 vCPUs (Intel Xeon).", "HSE06 single point of the closed cell, in VASP (24 atoms): 319 s on 32 vCPUs (AMD EPYC).", "HSE06 single point of a slab, in VASP (24 atoms): 593 s on 32 vCPUs (AMD EPYC).", "a search of faces in a wider cell on the learned potential PET-MAD, 4 runs (48 to 96 atoms): 846 to 3,992 s each on 16 vCPUs (AMD EPYC, Intel Xeon).", "r²SCAN phonons and stiffness of the unstrained crystal, in VASP (32 atoms): 985 s on 32 vCPUs (AMD EPYC)."]}